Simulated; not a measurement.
{"property": "binding of a point defect to a dislocation", "host": "Ir", "host_structure": "fcc", "dislocation": "1/2⟨110⟩ edge dislocation", "burgers_vector": "1/2⟨110⟩, 2.71 Å long", "line": "⟨112⟩", "glide_plane": "{111}", "defect": "V in place of Ir", "series": ["Substitutes for Ir, and its vacancy, at the 1/2⟨110⟩ edge dislocation in Ir, by defect", "V in place of Ir at the dislocations of Ir, by dislocation", "Substitutional V at the 1/2⟨110⟩ edge dislocation in fcc elements, by host"], "definition": "The defect's energy in the perfect crystal less that at its best place found at the core, each over the same cell without it, so that a positive value means attraction. The defect is defined by the atoms added and removed, and may take any shape.", "cell": "A periodic cell of 744 atoms, 9.4 Å long along the line, has two straight dislocations of opposite sign. Each lies 24 Å from the nearest other, and the cell was strained to cancel its mean normal stresses across the line, which leaves shear stresses of up to 1.7 GPa. Like dislocations repeat every 42 Å on a glide plane, which makes a split or spread core narrower than a lone one. One dislocation takes the defect.", "method": "Plane-wave PAW DFT in our DFT code, at 0 K, with no vibrations or spin–orbit coupling. Every run has a cutoff of 330 eV (the middle of its fade, and below the program's default for many elements), with our DFT code's larger frozen core for Ir, and Gaussian smearing of 0.25 eV. PBEsol relaxed the structures, at its own lattice. The values in r²SCAN and RPBE are single points on those, scaled to each one's own volume. Each supercell's energy follows our DFT code's search for lower electronic states, magnetic ones included. The reference is a perfect supercell of 288 atoms with the same length along the line. Forces are under 0.02 eV/Å, with the atoms over 11 Å across the line from the defect held, on a 1×1×2 k-mesh that is shifted by a quarter step. Half-shifted meshes of 2×2×7 and 3×3×7 in the two cells, run from the same moments with no new search, change PBEsol's binding by -0.02 eV, which is added to each method's value. They also decide between places within 0.08 eV.", "search": "At the core the learned potential PET-OMat made 47 relaxations, from unlike sites and from random leaps. DFT relaxed 6 structures: the lowest of those and some sites picked for their strain or bonding. The perfect crystal was searched likewise, with 1 in DFT.", "known_errors": "This kind of calculation narrowly missed its check against measurements. r²SCAN gave 9 of 13 bindings within a factor of 1.5 (median error 18%), while H in Al, N in Fe, O in Ta and Ag in Al were 36 to 70% too weak. Differences between like cases had 13 of 16 signs right, but a median error of 53%, where 50% was allowed. That covers only the hosts Al, Fe, Ni, Cu, Ag, Ta and W. In a test with embedded-atom potentials, this cell bound a vacancy 16% more strongly in Al and 26% more strongly in Cu than a cell over twice as wide. In 5 DFT repeats, a line at least half as long again changed the binding by 0.015 eV (3%) on average. In 11 random cases, a search twice as wide and from another seed changed none by over 0.03 eV (3%). On nine bindings in Al, Cu, Mo and W, eight of them in smaller cells, r²SCAN in VASP differed by 0.012 eV (2%) on average, and by at most 0.035 eV (9%). On 27 in Al, Nb and Ta it differed by 0.029 eV (4%) on average, and most for Fe, whose moments differed too: by 0.12 eV (14%) in Ta, and by 0.23 eV in Nb, where our DFT code found no binding. In 58 tests of r²SCAN, PBEsol and RPBE on small cells, these settings gave forces within 0.5% of those at 600 eV with the default cores.", "binding_energy_eV": {"PBEsol": 0.25, "r²SCAN": 0.28, "RPBE": 0.23}, "agreement": "All find attraction. They span 0.05 eV, or 20% of their mean size.", "by_place": {"about": "PBEsol's binding at each unlike place that it relaxed, on the relaxations' mesh, plus the finer meshes' change of the best place's binding. So the other rows can be 0.1 eV off.", "columns": ["x from the core's middle (Å)", "y", "the clean site's volume (% over the crystal's)", "nearest atoms", "binding (eV)"], "rows": [[-0.2, -3.2, -2.9, "12 Ir at 2.56–2.73 Å", 0.25], [-0.2, -0.9, -1.9, "12 Ir at 2.53–2.82 Å", 0.23], [3.7, -3.2, -3.4, "12 Ir at 2.56–2.71 Å", 0.22], [-3.0, 1.3, 8.3, "12 Ir at 2.55–3.06 Å", 0.11], [-4.1, -1.0, -2.1, "11 Ir at 2.51–2.72 Å", 0.02], [18.2, -0.3, 0.0, "12 Ir at 2.67–2.69 Å", 0.01, "between the dislocations"]]}, "structures_in_PBEsol": {"about": "Of the main states. Atoms are given in Å from the guest, with z along the line, and at the core y normal to {111}. The crystal's nearest neighbours are 2.71 Å apart. A Löwdin charge depends on its basis, and suits only a comparison of the two places.", "clean_core": {"atoms_unlike_the_crystal's_by_common_neighbour_analysis_in_4.69_ang_of_line": {"hcp": 8, "other": 9}}, "at_the_core": {"ang_from_the_core's_middle": 3.2, "side": "the extra half-plane's (compressed)", "clean_site's_Voronoi_volume_percent_over_the_crystal's": -2.9, "nearest_atoms": "12 Ir at 2.56–2.73 Å", "ang_off_its_site": 0.04, "host_atoms_that_moved_over_0.3_bonds": 0, "Lowdin_charge_e": 0.28, "moment_added_to_the_cell_muB": 0.0, "atoms": ["V 0.00 0.00 0.00", "Ir 2.56 -0.04 0.01", "Ir -2.56 -0.02 0.02", "Ir -1.28 2.18 0.70", "Ir 1.29 2.17 0.70", "Ir -1.29 -0.04 -2.31", "Ir 1.29 -0.05 -2.31", "Ir 1.28 -0.03 2.32", "Ir -1.28 -0.03 2.33", "Ir 1.30 -2.24 -0.76", "Ir -1.31 -2.24 -0.76", "Ir 0.00 2.16 -1.63", "Ir -0.01 -2.24 1.56", "Ir -2.56 2.20 -1.61", "Ir 2.57 2.19 -1.62", "Ir 0.00 2.22 3.04", "Ir 2.62 -2.25 1.58", "Ir -2.63 -2.24 1.59", "Ir -0.01 -2.26 -3.11"]}, "in_the_perfect_crystal": {"nearest_atoms": "12 Ir at 2.68 Å", "ang_off_its_site": 0.0, "host_atoms_that_moved_over_0.3_bonds": 0, "Lowdin_charge_e": 0.29, "moment_added_to_the_cell_muB": 0.0, "atoms": ["V 0.00 0.00 0.00", "Ir 2.68 0.00 0.00", "Ir 1.34 0.00 2.32", "Ir -2.68 0.00 0.00", "Ir -1.34 0.00 -2.32", "Ir -1.34 0.00 2.32", "Ir 0.00 -2.18 1.55", "Ir 1.34 0.00 -2.32", "Ir 1.34 -2.19 -0.77", "Ir 0.00 2.19 -1.55", "Ir -1.34 2.19 0.77", "Ir -1.34 -2.19 -0.77", "Ir 1.34 2.19 0.77", "Ir 2.70 -2.21 1.56", "Ir -2.70 2.21 -1.56", "Ir -2.70 -2.21 1.56", "Ir 2.70 2.21 -1.56", "Ir 0.00 2.21 3.13", "Ir 0.00 -2.21 -3.13"]}}, "run_times": ["PBEsol relaxation of the host alone in the dipole's cell, with a search for lower electronic states, in our DFT code (744 atoms): 332 s on one H200.", "a search of a defect's sites and shapes, with the learned potential PET-OMat, 2 runs (288 to 744 atoms): 74 to 133 s each on 16 vCPUs (AMD EPYC).", "PBEsol relaxation of the defect in the dipole's cell, with a search for lower electronic states, in our DFT code, 6 runs (744 atoms): 297 to 364 s each on one H100.", "PBEsol single point of the host alone in the dipole's cell, on a finer mesh, in our DFT code (744 atoms): 432 s on one H100.", "PBEsol single point of the defect in the dipole's cell, on a finer mesh, in our DFT code, 3 runs (744 atoms): 849 to 855 s each on one H100.", "r²SCAN single point of the defect in the dipole's cell, with a search for lower electronic states, in our DFT code (744 atoms): 484 s on one H100.", "r²SCAN single point of the host alone in the dipole's cell, with a search for lower electronic states, in our DFT code (744 atoms): 437 s on one H100.", "RPBE single point of the defect in the dipole's cell, with a search for lower electronic states, in our DFT code (744 atoms): 290 s on one H100.", "RPBE single point of the host alone in the dipole's cell, with a search for lower electronic states, in our DFT code (744 atoms): 259 s on one H100.", "PBEsol relaxation of the host alone in the perfect supercell, with a search for lower electronic states, in our DFT code (288 atoms): 1,248 s on 16 vCPUs (AMD EPYC).", "PBEsol relaxation of the defect in the perfect supercell, with a search for lower electronic states, in our DFT code (288 atoms): 4,430 s on 16 vCPUs (Intel Xeon).", "PBEsol single point of the host alone in the perfect supercell, on a finer mesh, in our DFT code (288 atoms): 49 s on one H200.", "PBEsol single point of the defect in the perfect supercell, on a finer mesh, in our DFT code (288 atoms): 53 s on one H100.", "r²SCAN single point of the defect in the perfect supercell, with a search for lower electronic states, in our DFT code (288 atoms): 63 s on one H100.", "r²SCAN single point of the host alone in the perfect supercell, with a search for lower electronic states, in our DFT code (288 atoms): 2,017 s on 16 vCPUs (AMD EPYC).", "RPBE single point of the defect in the perfect supercell, with a search for lower electronic states, in our DFT code (288 atoms): 40 s on one H100.", "RPBE single point of the host alone in the perfect supercell, with a search for lower electronic states, in our DFT code (288 atoms): 1,355 s on 16 vCPUs (AMD EPYC)."]}